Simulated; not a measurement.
{"what": "One Ar atom of 50 eV hits α-quartz SiO₂(0001) with 9.7 geminal silanols per nm², after adding 2.8 HF per nm², along the normal, as an ion from a plasma would", "aimed_at": "point 1 of an evenly scattered sequence", "series": "Other records change one of the energy, the projectile, the angle, the aim and the surface.", "method": "Born–Oppenheimer dynamics on r²SCAN forces from plane-wave PAW DFT in VASP, at a cutoff of 400 eV, with the PAW files Si_GW, O_GW_new, H_GW, F_GW_new and Ar_GW, the Γ point, Gaussian smearing of 0.08 eV and no dipole correction. Our script moved the atoms by velocity Verlet, with a varying time step. The slab was relaxed in r²SCAN, to forces of 0.03 eV/Å, and starts at rest, with no thermal or zero-point motion. The Ar arrives as a neutral atom with 50 eV far from the surface, and stands for an ion that has been neutralised on its way in. The atoms at the slab's back are on weak springs, with friction and a mass of at least 16 daltons, so that they take up the shock as a deep solid would. Atoms over 4.8 Å to the side of the first contact have a weaker friction, which takes up what would have spread sideways, unless the projectile has touched them or they're off their sites. Spin-polarised states are tried as atoms come loose. They're also tried every 70 steps while a bond is broken. From 129 fs on, up to 32 more trials come every four steps while a recoil of B, C, N, O, S, Se, Mo or W that has been torn from its bonds has no moment, or has come back with a high spin (when a lower one is tried), and up to 20 of them every ten steps while a bond is broken and there's no spin. A torn recoil counts as loose. If a trial's state is lower, and the atom or group that gains the moment is loose, that gets the difference back as motion, having been pulled back by too high a state. Otherwise the difference is lost. Whatever comes clear of the slab is taken out of the cell, and its energy is corrected for the rest of its way by calculating it and the slab apart. The run ends 60 fs after the last atom had 1 eV or was on its way out, or at a limit of time or steps. It goes on for up to 510 fs after the hardest collision while a halogen, or a projectile heavier than He, is driven in and most of the energy is potential, since it may then rebound. If a bond has changed, an atom other than H is over 2 Å from its place, or the slab has gained or lost an atom, it's then relaxed with its back held, which is a sudden quench.", "surface": "The slab was cut from the bulk crystal, with five planes of Si. Its lowest layers are held at the bulk's places, and their cut bonds are capped with OH. Its top was annealed with the learned potential PET-MAD-S 1.6, and r²SCAN+rVV10 then chose among several forms. The modified layer is the lowest of 6,396 structures that a search on learned potentials tried, of which r²SCAN+rVV10 in our DFT code relaxed and ranked the best. It needn't be the form that a plasma leaves. The cell is Si₃₅O₈₄F₄H₃₂, over 144 Å², and 11.8 Å thick. Here only 49 atoms count as its back, and the rest are free. Before the impact, as judged by distance, 4 of the cell's 4 F atoms are already bonded to the host (as 4 SiF), and these molecules or ions lie loose on it: 4 H₂O.", "known_errors": "This is one trajectory, and no yield or mean. The first collision changes smoothly with the aim and the energy, but what leaves and what damage stays can change wholly with a shift of a few tenths of an Å, as a real surface's vibrations would bring. The surface is undamaged, where one under a plasma is soon disordered. The electrons stay in their ground state, so an ion's neutralisation energy and any heating of the electrons are left out. Along the part of its path that lies no more than 1 Å outside the slab, Lindhard and Scharff's formula puts the projectile's loss to them at 1.9 eV (4% of its energy), which is only a rough guide for so slow an atom, and ignores the slab's gap, which should lessen it. The usual cells' sizes and frictions were tested with the learned potential NEP89 and a ZBL repulsion, on 780 impacts of Ar at 25 to 75 eV on 13 surfaces, against cells of about 800 to 1,500 atoms, which for the amorphous ones were wider but no deeper. The projectile's fate was the same in 97%, and the energy that it kept differed by a mean 0.4% of the impact's. Where either cell lost an atom off its top, both lost as many in about 70%. The counts of broken bonds differed by 28% of their mean. This sort of impact hasn't been checked against measurements.", "doubts": ["Some of these results are doubtful; see the notes after them."], "depths": "Depths count down from the host's top, which is the highest atom of its own elements in the slab at rest, outside any loose molecule, and are negative above that. Bonds are judged by distance.", "first_atoms_near_the_line_of_flight_in_r²SCAN": [{"atom": "H", "depth_Å": -2.4, "off_the_line_by_Å": 1.49, "bonded_to": "1 O", "its_shortest_bond_Å": 0.97, "Bader_charge_e": 0.68}, {"atom": "O", "depth_Å": -1.59, "off_the_line_by_Å": 1.65, "bonded_to": "2 H", "its_shortest_bond_Å": 0.97, "Bader_charge_e": -1.35}, {"atom": "H", "depth_Å": -1.04, "off_the_line_by_Å": 0.82, "bonded_to": "1 O", "its_shortest_bond_Å": 1.0, "Bader_charge_e": 0.7}, {"atom": "O", "depth_Å": 0.19, "off_the_line_by_Å": 0.47, "bonded_to": "1 Si and 1 H", "its_shortest_bond_Å": 1.02, "Bader_charge_e": -1.53}], "outcome_in_r²SCAN": "The Ar hasn't left by the end, when it's 0.3 Å beneath the host's top, with 0.6 eV of kinetic energy. Once relaxed it lies 1.8 Å above the host's top, 2.99 Å from the nearest H. Knocked off the top: H₂O (loose before the impact). Once relaxed, atoms of the slab that have moved by over 1 Å: 2 Si, 5 O, 1 F and 7 H (the deepest began 3.7 Å beneath the host's top), of which 6 took a like atom's place (3 with no change of bonds, as when a group turns). The furthest move is 2.93 Å. Bonds between its remaining atoms that are broken: 3 Si–O. New ones: 3 Si–O (1.61 to 1.64 Å).", "the_trajectory_in_r²SCAN": {"fs": 252, "steps": 400, "the_projectile's_greatest_depth_Å": 1.6, "its_closest_approaches_Å": {"H": 1.59, "O": 1.47, "Si": 2.6}, "falls_to_a_lower_electronic_state": ["0.06 eV at 80 fs, of which 0.06 went back into motion"], "what_came_clear": [{"what": "H₂O (loose before the impact)", "through": "the top", "clear_after_fs": 146, "from_depths_Å": [-1.6, -1.0, -2.4], "kinetic_energy_far_away_eV": 1.55, "degrees_from_the_normal": 31, "cost_of_the_rest_of_its_way_when_taken_out_eV": -0.02, "kinetic_energy_of_spinning_and_vibrating_then_eV": 0.25}], "greatest_kinetic_energy_of_one_of_the_slab's_atoms_eV": {"Si": {"in_the_trajectory": 3.58, "from_a_head-on_collision_of_two_free_atoms": 48.48}, "O": {"in_the_trajectory": 21.16, "from_a_head-on_collision_of_two_free_atoms": 40.84}, "H": {"in_the_trajectory": 2.06, "from_a_head-on_collision_of_two_free_atoms": 4.8}, "F": {"in_the_trajectory": 0.44, "from_a_head-on_collision_of_two_free_atoms": 43.68}}, "where_the_energy_is_at_the_end_eV": {"the_motion_of_all_that_left": 1.79, "the_motion_of_all_that_stayed": 15.95, "potential_energy": 21.14, "taken_up_by_friction": 12.44, "lost_in_changes_of_electronic_state": 0.0, "lost_by_the_total's_error": -1.33}, "some_steps": {"columns": ["fs", "the projectile's depth, Å", "its kinetic energy, eV", "its nearest atom, Å", "the slab's kinetic energy, eV", "the potential energy, eV"], "rows": [[0.8, -4.97, 50.03, "H 2.97", 0.0, -0.03], [5.0, -4.32, 50.01, "H 2.43", 0.0, -0.01], [9.2, -3.67, 49.69, "H 1.96", 0.0, 0.32], [13.4, -3.02, 48.14, "H 1.69", 0.14, 1.74], [17.6, -2.39, 44.69, "H 1.69", 1.19, 4.15], [22.0, -1.76, 40.31, "H 1.64", 3.8, 5.91], [27.6, -1.06, 25.69, "O 1.49", 8.73, 15.67], [29.6, -0.86, 18.57, "O 1.47", 13.75, 17.77], [47.8, 0.0, 2.87, "O 1.96", 29.09, 18.32], [94.3, 1.17, 0.66, "O 2.45", 18.03, 30.67], [175.0, 1.33, 0.21, "H 2.25", 17.56, 24.52], [252.1, 0.28, 0.63, "H 2.95", 15.33, 21.14]]}}, "the_hardest_collision": {"about": "The step with the greatest force on the projectile, before anything had left. Its potential energy counts from the slab at rest and the projectile far away, and is a single point in each method on r²SCAN's structures.", "fs": 29.6, "depth_Å": -0.86, "nearest_atom": "O", "distance_Å": 1.47, "r²SCAN_force_eV_per_Å": 38.3, "the_projectile's_kinetic_energy_eV": 18.57, "potential_energy_eV": {"r²SCAN": 17.77, "r²SCAN+rVV10": 17.6, "PBEsol": 16.99, "RPBE": 18.41}, "the_methods'_spread": "1.42 eV, which is 3% of the impact's energy"}, "afterwards": {"about": "The slab was relaxed in r²SCAN to forces of 0.05 eV/Å, which can leave a few tenths of an eV of strain. The lasting energy is that of this slab, and of each atom or group that was taken out, relaxed and at rest, over the untouched slab's and the free projectile's. The other methods' are single points on r²SCAN's structures.", "lasting_energy_eV (negative is downhill)": {"r²SCAN": 2.34, "r²SCAN+rVV10": 2.35, "PBEsol": 2.71, "RPBE": 2.31}, "methods_on_its_sign": "they agree", "starting_places_with_no_like_atom_within_1_Å": "2 Si, 3 O, 1 F and 6 H", "the_projectile's_place": "-1.45 1.06 1.83", "the_furthest_moves_of_over_1_Å": ["H from -0.11 -4.06 1.14 to -1.07 -1.51 0.09", "H from 0.51 0.85 -0.32 to -0.61 -0.60 -2.35", "O from 0.44 -0.15 -0.19 to -0.19 -1.46 -2.49", "O from 0.28 -1.49 -2.45 to 1.82 -3.23 -3.41", "O from 2.45 -3.44 -3.69 to 4.00 -2.85 -2.26", "O from 4.78 -2.95 -2.58 to 5.79 -4.37 -1.32", "Si from 1.27 -1.09 -1.22 to 2.42 -2.43 -2.14", "H from -3.49 -2.62 -0.14 to -1.82 -3.37 0.59", "H from -4.64 -4.71 0.97 to -5.79 -6.17 1.31", "F from -0.24 7.22 -0.61 to 1.05 7.78 0.38"]}, "starting_structure": {"about": "36 atoms at and beneath the first contact, relaxed in r²SCAN. All places are in Cartesian Å, with x and y from the aim, and z from the host's top. The line of flight crosses x = y = 0 at z = 4.34.", "cell": [[6.439, 11.153, 0.0], [-12.878, 0.0, 0.0], [0.0, 0.0, 25.8]], "r²SCAN_gap_on_these_k-points_eV": 5.76, "atoms": ["H -1.43 -0.41 2.40", "O 2.01 3.22 1.65", "H 1.79 4.20 1.64", "H -0.47 -2.61 1.60", "O -1.35 -0.95 1.59", "O 0.28 -3.22 1.43", "H 2.95 3.17 1.39", "H -0.11 -4.06 1.14", "H -0.61 -0.56 1.04", "H 1.31 2.65 0.45", "H -2.51 -0.83 0.38", "H 1.38 -2.75 0.29", "H -3.49 -2.62 -0.14", "H 3.80 -1.96 -0.19", "O 0.44 -0.15 -0.19", "O -0.72 4.55 -0.19", "O -4.36 1.48 -0.20", "H -1.68 4.36 -0.23", "H 0.51 0.85 -0.32", "O 0.81 2.36 -0.42", "O 1.95 -2.34 -0.44", "O -3.10 -0.89 -0.43", "Si -3.50 0.48 -1.18", "Si 0.21 3.67 -1.18", "Si 1.27 -1.09 -1.22", "O -2.19 1.29 -1.68", "O -1.23 -3.47 -1.68", "O 2.55 -0.31 -1.85", "O 0.28 -1.49 -2.45", "O -0.66 3.25 -2.48", "Si -0.81 -2.56 -2.96", "Si -1.73 2.16 -2.97", "Si 2.91 0.68 -3.07", "O -2.14 -1.86 -3.56", "O 1.58 1.37 -3.66", "O -1.03 1.24 -4.11"]}, "notes_on_the_results": {"doubts": ["The total energy rose by up to 1.34 eV (3% of the impact's energy).", "The run reached its limit of steps at 252 fs, while an atom was still fast or loose or might rebound, so more might yet have happened."]}, "run_times": ["r²SCAN relaxation in VASP (155 atoms): 2,740 s on 32 vCPUs (Intel Xeon).", "single points of a free atom or molecule in VASP, in several spin states (r²SCAN), 2 runs (1 to 3 atoms): 32 to 63 s each on 16 vCPUs (AMD EPYC).", "a leg of a r²SCAN trajectory in VASP, 6 runs (156 atoms): 1,116 to 7,719 s each on 32 vCPUs (AMD EPYC).", "single points in VASP (r²SCAN, r²SCAN+rVV10, PBEsol, RPBE), 3 runs (153 to 156 atoms): 215 to 507 s each on 32 vCPUs (AMD EPYC).", "single points of a free atom or molecule in VASP, in several spin states (r²SCAN, r²SCAN+rVV10, PBEsol, RPBE), 2 runs (1 to 3 atoms): 54 to 105 s each on 16 vCPUs (AMD EPYC).", "r²SCAN relaxation in VASP, after an impact, 2 runs (153 atoms): 3,244 to 3,458 s each on 32 vCPUs (AMD EPYC).", "r²SCAN relaxation in VASP, after an impact (3 atoms): 107 s on 4 vCPUs (AMD EPYC).", "r²SCAN single point in VASP, with Bader's charges by critic2 (155 atoms): 202 s on 32 vCPUs (Intel Xeon)."]}